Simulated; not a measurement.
{"title": "Ordered monolayers of R–PO(OH)₂ (R = pentafluorophenyl) on bare monoclinic HfO₂(001)", "method": "Plane-wave PAW DFT in VASP 6.6.1, at 0 K with no vibrations. rev-vdW-DF2 relaxed the structures, and r²SCAN+rVV10, optB88-vdW and BEEF-vdW are single points on those. The three vdW-DFs use VASP's recommended PAW datasets at 500 eV, and r²SCAN+rVV10 harder ones at 600 eV. The single points have real-space projectors, a dipole correction and on a metal a finer mesh of k-points than the relaxations. Smearing is Gaussian, of 0.15 eV on a metal and otherwise 0.03, and energies are extrapolated to none. At each density, rigid molecules with extended chains were packed from random starts, the learned potential PET-MAD-S with D3 relaxed and varied the best of those, and DFT relaxed the lowest few. The free molecule is the lowest of up to four conformers, with its chain extended. A second search on the potential began from the lowest arrangements of the heads and their protons that it had found with ethyl tails.", "known_errors": "This kind of calculation missed our marks against measured monolayers, each of which was compared at its measured density, or else at the one with the lowest energy per molecule. For 33 layers the change of work function was off by 0.5 to 0.6 eV (69 to 87%, by the functional), mostly too negative, which is about as poor as guessing one value. Only 8 of those were measured from a clean face, and there rev-vdW-DF2 was off by 0.4 eV (56%). The tilts of 22 were off by 23° (109%), mostly too large. The thicknesses of 13 were off by 18%, and the densities of 18 by 19%, both mostly too small. The energies are unchecked. A second, harder search of 55 random layers found a packing over 0.1 eV lower for 3 of them, by up to 0.3 eV (16%). It moved their changes of work function, which depend strongly on the packing, by about 0.14 eV (12%) on average, and by up to 1.6 eV. Finer k-points moved 16 layers' energies by at most 0.02 eV (0.3% on average). The layer is a perfect crystal with at most three molecules in its cell, on a flat face. So small a cell can space the heads unevenly, which overstates a layer's crowding. A real layer has disordered chains, domains and pinholes, and may rebuild the face, as thiolates do on Cu, Ag and Au by binding adatoms. The search started from the stated form of the head, with acidic protons free to move, so another form may be lower. No barrier to forming the layer, or to its falling apart, was calculated. The energies leave out the entropy that a gas loses on binding, and any solvent, so they don't by themselves say which density forms. ", "face": {"name": "bare monoclinic HfO₂(001)", "made": "The slab was cut from the bulk crystal, with 4 trilayers, of which the lowest is held. Its back is bare and relaxed. It keeps the lattice constants of r²SCAN+rVV10, and was relaxed again in each layer's own cell.", "reference": "In some cells the clean face takes another form, which in rev-vdW-DF2 lowers its energy by 0.26 eV per nm², and changes its work function by +0.32 eV. The energies and changes of work function all count from that form, whose gain per area and vacuum level are from runs in one such cell."}, "molecule": {"formula": "C₆H₂F₅O₃P", "smiles": "OP(=O)(O)c1c(F)c(F)c(F)c(F)c1F", "R": "pentafluorophenyl"}, "equation": "R–PO(OH)₂ → RPO₃H* + H*", "notation": "* marks what is on the face, and a negative energy is downhill from the clean face and the gas. The H* is on one of the face's anions. A tilt is from the face's normal, and the thickness runs from the clean face's highest atom to each molecule's highest, both other than H, and is averaged over the cell's molecules. The change of work function is that of the vacuum level over the face, against that under the slab. It leaves out band bending.", "layers": [{"molecules_per_nm²": 3.79, "area_per_molecule_Å²": 26.4, "molecules_in_the_cell": 2, "k_points": "3×3", "energy_of_the_equation_per_molecule_eV": {"rev-vdW-DF2": -3.53, "r²SCAN+rVV10": -4.09, "optB88-vdW": -3.86, "BEEF-vdW": -2.52}, "energy_per_area_in_rev-vdW-DF2_eV_per_nm²": -13.4, "change_of_work_function_eV": {"rev-vdW-DF2": -0.86, "r²SCAN+rVV10": -0.88, "optB88-vdW": -0.84, "BEEF-vdW": -0.73}, "tilt_of_each_tail_degrees": [23, 22], "thickness_Å": 6.6, "each_molecule's_bonds_to_the_face_Å": ["O–Hf 2.17, O–Hf 2.22, O–Hf 2.25, O–Hf 2.54", "O–Hf 2.19, O–Hf 2.19, O–Hf 2.25, O–Hf 2.55"], "packings_relaxed_with_the_potential": 478, "DFT's_other_packings_above_it_eV_per_molecule": [0.08, 0.17, 0.2, 0.41], "notes_on_the_results": {"doubts": ["Protons moved as it relaxed. In each cell the molecules have given 4 to the face, where by the equation they give 2. The values are of the relaxed structure.", "One of the face's O has moved by 1.2 Å under the layer, and the values include that change of the face."]}}, {"molecules_per_nm²": 2.53, "area_per_molecule_Å²": 39.6, "molecules_in_the_cell": 2, "k_points": "2×3", "energy_of_the_equation_per_molecule_eV": {"rev-vdW-DF2": -4.05, "r²SCAN+rVV10": -4.58, "optB88-vdW": -4.35, "BEEF-vdW": -3.24}, "energy_per_area_in_rev-vdW-DF2_eV_per_nm²": -10.2, "change_of_work_function_eV": {"rev-vdW-DF2": -1.36, "r²SCAN+rVV10": -1.39, "optB88-vdW": -1.35, "BEEF-vdW": -1.26}, "tilt_of_each_tail_degrees": [26, 29], "thickness_Å": 6.4, "each_molecule's_bonds_to_the_face_Å": ["O–Hf 2.12, O–Hf 2.18, O–Hf 2.33, O–Hf 2.39", "O–Hf 2.20, O–Hf 2.23, O–Hf 2.29, O–Hf 2.32"], "packings_relaxed_with_the_potential": 455, "DFT's_other_packings_above_it_eV_per_molecule": [0.02, 0.16, 0.51], "notes_on_the_results": {"doubts": ["Protons moved as it relaxed. In each cell the molecules have given 4 to the face, where by the equation they give 2. The values are of the relaxed structure.", "One of the face's O has moved by 2.7 Å under the layer, and the values include that change of the face."]}}, {"molecules_per_nm²": 1.9, "area_per_molecule_Å²": 52.8, "molecules_in_the_cell": 1, "k_points": "3×2", "energy_of_the_equation_per_molecule_eV": {"rev-vdW-DF2": -4.5, "r²SCAN+rVV10": -5.06, "optB88-vdW": -4.79, "BEEF-vdW": -3.69}, "energy_per_area_in_rev-vdW-DF2_eV_per_nm²": -8.5, "change_of_work_function_eV": {"rev-vdW-DF2": -1.22, "r²SCAN+rVV10": -1.24, "optB88-vdW": -1.21, "BEEF-vdW": -1.14}, "tilt_of_each_tail_degrees": [20], "thickness_Å": 6.5, "each_molecule's_bonds_to_the_face_Å": ["O–Hf 2.13, O–Hf 2.22, O–Hf 2.23, O–Hf 2.30"], "packings_relaxed_with_the_potential": 238, "DFT's_other_packings_above_it_eV_per_molecule": [0.17, 0.19], "notes_on_the_results": {"doubts": ["Protons moved as it relaxed. In each cell the molecules have given 2 to the face, where by the equation they give 1. The values are of the relaxed structure.", "One of the face's O has moved by 1.8 Å under the layer, and the values include that change of the face."]}}], "between_the_densities": {"molecules_per_nm²_with_the_lowest_energy_per_molecule": {"rev-vdW-DF2": 1.9, "r²SCAN+rVV10": 1.9, "optB88-vdW": 1.9, "BEEF-vdW": 1.9}, "one_density_is_within_0.05_eV_of_the_lowest_in_every_method": true, "energy_of_each_added_molecule_eV": {"from 1.90 to 2.53 per nm²": {"rev-vdW-DF2": -2.7, "r²SCAN+rVV10": -3.2, "optB88-vdW": -3.0, "BEEF-vdW": -1.9}, "from 2.53 to 3.79 per nm²": {"rev-vdW-DF2": -2.5, "r²SCAN+rVV10": -3.1, "optB88-vdW": -2.9, "BEEF-vdW": -1.1}}, "note": "An added molecule's energy is a small difference between two layers, which magnifies their errors several times."}, "structure_of_one_layer": {"molecules_per_nm²": 3.79, "cell_Å": [[-5.089, 5.184, 0.0], [-5.089, -5.184, 0.0], [0.0, 0.0, 36.0]], "atoms_Å": ["O -6.14 -1.50 1.00 held", "O -3.80 1.03 1.26 held", "Hf -7.37 -0.23 1.89 held", "Hf -4.98 2.40 2.10 held", "O -8.63 -1.51 2.67 held", "O -1.46 1.30 3.00 held", "O -6.23 -1.21 3.55", "O -4.26 1.66 4.07", "Hf -7.68 -2.37 4.45", "Hf -0.34 0.20 4.84", "O -8.84 -0.90 5.20", "O -1.92 1.31 5.78", "O -6.52 -1.35 6.09", "O -4.75 0.77 6.80", "Hf -8.09 -0.26 7.09", "Hf -5.82 -2.79 7.43", "O -4.00 3.24 7.62", "O -2.26 1.26 8.47", "O -6.88 -1.23 8.67", "O -5.12 -3.31 9.38", "Hf -3.34 2.77 9.66", "Hf -1.08 0.24 9.99", "O -4.29 4.64 9.67", "O -2.86 1.02 10.88", "O -6.14 3.69 1.00 held", "O -8.89 1.03 1.26 held", "Hf -2.28 -0.23 1.89 held", "Hf -4.98 -2.79 2.10 held", "O -3.54 -1.51 2.67 held", "O -6.55 1.30 3.00 held", "O -6.23 3.97 3.55", "O -4.26 -3.52 4.06", "Hf -2.59 -2.37 4.45", "Hf -5.43 0.20 4.84", "O -3.75 -0.90 5.20", "O -7.01 1.31 5.78", "O -1.43 -1.35 6.09", "O -4.75 -4.41 6.80", "Hf -3.00 -0.26 7.08", "Hf -5.83 2.38 7.43", "O -4.00 -1.94 7.63", "O -7.36 1.26 8.47", "O -1.79 -1.24 8.67", "O -5.12 1.86 9.38", "Hf -3.34 -2.41 9.67", "Hf -6.17 0.24 10.00", "O -4.30 -0.55 9.70", "O -7.95 1.02 10.89", "O -1.46 -1.63 11.18", "P -0.42 -2.45 12.03", "O -0.62 -3.97 11.94", "O 1.01 -2.06 11.67", "C -0.66 -1.90 13.75", "C 0.13 -0.90 14.33", "F 1.20 -0.38 13.69", "C -0.12 -0.41 15.60", "F 0.68 0.54 16.14", "C -1.18 -0.91 16.35", "F -1.43 -0.44 17.58", "C -1.98 -1.91 15.81", "F -3.02 -2.39 16.52", "C -1.72 -2.38 14.52", "F -2.55 -3.33 14.03", "H -3.76 0.07 10.33", "O -5.70 -4.00 11.91", "P -5.51 -2.47 12.03", "O -4.08 -2.07 11.70", "O -6.54 -1.64 11.19", "C -5.83 -2.01 13.76", "C -5.09 -1.02 14.41", "F -4.02 -0.45 13.83", "C -5.40 -0.59 15.70", "F -4.65 0.35 16.30", "C -6.47 -1.16 16.38", "F -6.77 -0.76 17.63", "C -7.22 -2.16 15.77", "F -8.27 -2.70 16.42", "C -6.90 -2.55 14.47", "F -7.70 -3.50 13.91", "H -8.03 -9.24 11.86", "H -8.85 0.07 10.31", "H -2.93 1.13 11.85"]}, "run_times": ["rev-vdW-DF2 relaxation of a molecule in VASP, with the learned potential PET-MAD-S choosing the steps, 3 runs (17 atoms): 539 to 805 s each on 32 vCPUs (AMD EPYC).", "single points of a molecule in VASP, in rev-vdW-DF2, optB88-vdW, BEEF-vdW (17 atoms): 425 s on 32 vCPUs (AMD EPYC).", "single points of a molecule in VASP, in r²SCAN+rVV10 (17 atoms): 292 s on 32 vCPUs (AMD EPYC).", "search over packings with the learned potential PET-MAD-S and D3, 22 runs (74 to 106 atoms): 448 to 1,686 s each on 32 vCPUs (AMD EPYC, Intel Xeon).", "rev-vdW-DF2 relaxation in VASP, with the learned potential PET-MAD-S choosing the steps, 14 runs (65 to 106 atoms): 307 to 1,644 s each on 32 vCPUs (AMD EPYC, Intel Xeon).", "rev-vdW-DF2 relaxation in VASP, with the learned potential PET-MAD-S choosing the steps, 5 runs (48 atoms): 321 to 2,032 s each on 16 vCPUs (AMD EPYC).", "single points in VASP, in rev-vdW-DF2, optB88-vdW, BEEF-vdW, 4 runs (65 to 106 atoms): 472 to 1,080 s each on 32 vCPUs (AMD EPYC).", "single points in VASP, in r²SCAN+rVV10, 6 runs (48 to 106 atoms): 533 to 1,938 s each on 32 vCPUs (AMD EPYC, Intel Xeon).", "single points in VASP, in rev-vdW-DF2, with spin, 3 runs (65 to 106 atoms): 357 to 916 s each on 32 vCPUs (AMD EPYC).", "single points in VASP, in rev-vdW-DF2, optB88-vdW, BEEF-vdW, 2 runs (48 atoms): 603 to 1,953 s each on 16 vCPUs (AMD EPYC).", "search over packings with the learned potential PET-MAD-S and D3, 11 runs (61 to 65 atoms): 291 to 503 s each on 16 vCPUs (AMD EPYC, Intel Xeon)."]}